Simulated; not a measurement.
{"material": "Fm-3m SnF₃(111) on R-3m Ba₃Nb₂O₈(0001)", "family": "junctions of semiconductors and insulators", "design": {"substrate": "Ba3Nb2O8", "film": "SnF3", "fit": 1}, "method": "One abrupt interface between two stoichiometric slabs in vacuum, at 0 K, with the film strained to the substrate. Indices are on the axes of each space group's standard setting. Each crystal was relaxed beforehand in r²SCAN+rVV10 in VASP. The learned potential PET-MAD ranked its faces and endings, and with D3 chose the arrangement, and but for magnetic metals and some other magnets set the film's thinning and inner displacements and each slab's far face, which DFT holds as they are. r²SCAN+rVV10 in our DFT code (PAW, 480 eV, dipole correction) relaxed up to 6 Å on each side of the interface, and the same atoms of each slab alone, for up to three pairs of endings. The values are those of the pair with the highest work of separation less the cost of its two cuts, which is the potential's less what the bare slabs gain in DFT. Band edges are those of the unstrained bulk crystals in HSE06, plus any spin–orbit shift from r²SCAN in VASP, lined up by the atoms' potentials in each slab's middle, and followed to the interface along any field there.", "check_against_measurements": {"summary": "The valence offsets were compared with published measurements on 103 pairs, whatever face was measured, and the conduction offsets on 40, many of them derived from measured gaps. They were 0.91 and 0.93 eV off (root mean square). Half of the valence offsets were within 0.38 eV, but 19 missed by over 1 eV, and the worst by 3.9 eV. Sorted afterwards, those with a face that is said to be made neutral by a partly filled plane, or with a warning of a field, did no better than predicting no change, and those with a gap of over 6 eV were about 1.2 eV off. The work and the dipole are unchecked. About a fifth of the library was added after this comparison: most of its magnets, ordered alloys and semimetals, every crystal of over 24 atoms, and those with Pr, Nd or a noble gas.", "properties": {"valence offset": {"bar": "missed, with a mean error in a change of 0.92 eV, against a bar of 0.35 and 1.76 for predicting no change", "least_change_taken_as_resolved": "0.95 eV"}, "conduction offset": {"bar": "missed, with a mean error in a change of 0.70 eV, against a bar of 0.35 and 1.42 for predicting no change", "least_change_taken_as_resolved": "0.95 eV"}}}, "known_limit": "Our DFT code often warns that a k-mesh, which is shifted off Γ, lacks the crystal's symmetry. For 107 bulk crystals with that warning, the HSE06 gaps were within 0.1 eV of VASP's. Its effect on the slabs is untested.", "warnings": ["Nothing tests how far the two crystals would react in time, or whether this interface could be grown. Other faces, endings or oxygen contents can give very different values."], "caution": "Some of these results are doubtful; see the notes after them.", "substrate": {"formula": "Ba3Nb2O8", "space_group": "R-3m", "lattice_lengths_A": [6.006, 6.006, 21.349], "face": "(0001)", "cells_in_the_ending": 1, "outer_planes_before_relaxing": "Ba, O₃ at 0.7 Å, Nb at 1.3 Å, O at 2.6 Å", "on_the_relaxed_bare_face": "each element's outermost atom lies at a depth of 0.0 Å for Ba, 0.5 Å for O and 1.2 Å for Nb", "hse06_gap_eV": 6.19, "r2scan_rvv10_gap_without_spin_orbit_coupling_eV": 5.24, "spin_orbit_coupling_included": true, "bare_ionisation_energy_eV": 5.41, "bare_electron_affinity_eV": -0.78}, "film": {"formula": "SnF3", "space_group": "Fm-3m", "lattice_lengths_A": [8.683, 8.683, 8.683], "face": "(111)", "cells_in_the_ending": 2, "outer_planes_before_relaxing": "Sn, F₆ at 1.4 Å, Sn₂ at 2.5 Å", "on_the_relaxed_bare_face": "each element's outermost atom lies at a depth of 0.0 Å for F and 0.2 Å for Sn", "note": "The lattice lengths are the unstrained crystal's, and the bare levels the strained film's.", "hse06_gap_eV": 3.97, "r2scan_rvv10_gap_without_spin_orbit_coupling_eV": 3.2, "spin_orbit_coupling_included": true, "bare_ionisation_energy_eV": 7.63, "bare_electron_affinity_eV": 3.66}, "fit": "2 cells of SnF₃(111) on 2 of Ba₃Nb₂O₈(0001), with [1-10] along [1-210], in 62.5 Å² and 142 atoms; the film is strained by −2.2% and −2.2% in the plane and +3.7% along its normal", "values": {"valence_offset_eV": 0.51, "conduction_offset_eV": -1.71, "work_of_separation_J_per_m2": 1.3, "shortest_distance_across_A": 2.14, "interface_dipole_eV": 2.73, "alignment": "straddling (type I), with the lower conduction edge in SnF₃ and the higher valence edge in SnF₃"}, "standard_errors": {}, "definitions": {"valence_offset_eV": "The film's valence edge less the substrate's.", "conduction_offset_eV": "The film's conduction edge less the substrate's.", "work_of_separation_J_per_m2": "The energy to part the interface into two relaxed slabs, with the film still strained.", "shortest_distance_across_A": "The shortest distance between an atom of the substrate and one of the film.", "interface_dipole_eV": "How far joining raises the film's levels against the substrate's, from where a common vacuum level puts them."}, "search": ["the learned potential PET-MAD, with D3's dispersion, relaxed 32 placings, and has a work of separation of 1.25 J/m² for this one", "Ba₃Nb₂O₈ ends, before relaxing and in one cell of its face, in Ba, O₃ at 0.7 Å, Nb at 1.3 Å, O at 2.6 Å", "SnF₃(111) is made neutral by a partly filled outer plane, and ends, before relaxing and in 2 cells of its face, in Sn, F₆ at 1.4 Å, Sn₂ at 2.5 Å"], "other_endings": [], "bonding": "shortest distance across 2.14 Å (Sn–O, the film's atom first); contacts within 1.17 times their covalent radii and 0.7 Å of both atoms' shortest: Sn–O 4.8 per nm² at 2.14–2.17 Å, F–Ba 11.2 per nm² at 2.61–2.98 Å", "structure": {"cell_A": [[6.006, 0.0, 0.0], [0.0, 10.403, 0.0], [0.0, 0.0, 53.76]], "symbols": "Ba O O O Nb O Ba O Nb O O O Ba Ba O O O Nb O Ba O Nb O O O Ba Ba O O O Nb O Ba O Nb O O O Ba Ba O O O Nb O Ba O Nb O O O Ba Ba O O O Nb O Ba O Nb O O O Ba Ba O O O Nb O Ba O Nb O O O Ba Sn F F F F F F Sn Sn F F F F F F Sn Sn F F F F F F Sn Sn F F F F F F Sn Sn F F F F F F Sn Sn F F F F F F Sn Sn F F F F F F Sn Sn F F F F F F Sn", "substrate_atoms": 78, "positions_from_the_learned_potential_A": [[3.0, 5.2, 7.38], [4.67, 2.22, 7.97], [1.75, 2.94, 7.98], [5.59, 5.25, 7.96], [3.0, 1.73, 8.59], [3.01, 5.19, 9.81], [6.0, 3.48, 10.03], [3.01, 1.7, 10.44], [3.0, 5.2, 11.66], [1.5, 4.33, 12.28], [4.51, 4.33, 12.28], [0.0, 1.74, 12.28], [3.0, 1.73, 12.97], [6.01, 3.47, 14.37], [1.51, 0.87, 15.06], [4.5, 0.87, 15.06], [3.0, 3.46, 15.06], [3.0, 5.2, 15.69], [6.01, 3.47, 16.93], [3.0, 1.73, 17.23], [0.0, 0.0, 17.53], [0.0, 3.47, 18.77], [4.5, 2.6, 19.39], [1.51, 2.6, 19.39], [3.0, 0.01, 19.39], [0.0, 0.0, 20.09], [3.0, 1.73, 21.48], [1.51, 4.34, 22.18], [4.5, 4.34, 22.18], [0.0, 1.73, 22.18], [6.0, 3.47, 22.82], [3.21, 1.73, 24.11], [5.95, 10.38, 24.21], [0.11, 3.59, 24.65], [3.12, 1.62, 25.94], [1.69, 0.46, 26.38], [4.9, 1.18, 26.49], [2.76, 3.3, 26.47], [6.0, 3.93, 27.32], [6.0, 10.4, 7.38], [1.67, 7.42, 7.97], [4.75, 8.14, 7.98], [2.59, 0.05, 7.96], [6.01, 6.93, 8.59], [0.01, 10.39, 9.81], [3.0, 8.68, 10.03], [0.01, 6.9, 10.44], [0.0, 0.0, 11.66], [4.5, 9.53, 12.28], [1.51, 9.53, 12.28], [3.0, 6.94, 12.28], [0.0, 6.94, 12.97], [3.0, 8.67, 14.37], [4.51, 6.07, 15.06], [1.5, 6.07, 15.06], [0.0, 8.66, 15.06], [0.0, 10.4, 15.69], [3.0, 8.67, 16.93], [0.0, 6.94, 17.23], [3.0, 5.2, 17.53], [3.0, 8.67, 18.77], [1.5, 7.8, 19.39], [4.51, 7.8, 19.39], [0.0, 5.21, 19.39], [3.0, 5.2, 20.09], [6.01, 6.94, 21.48], [4.51, 9.54, 22.18], [1.5, 9.54, 22.18], [3.0, 6.93, 22.18], [3.0, 8.66, 22.86], [0.49, 7.46, 23.94], [2.87, 4.99, 24.36], [3.25, 8.75, 24.68], [0.08, 7.12, 25.7], [4.6, 6.09, 25.88], [1.48, 6.19, 26.43], [5.79, 8.76, 26.6], [3.19, 8.13, 27.35], [3.05, 9.59, 46.36], [1.66, 7.99, 45.58], [4.91, 8.73, 45.56], [2.75, 10.15, 44.31], [4.3, 1.14, 45.74], [1.71, 1.43, 45.96], [5.68, 6.15, 46.38], [2.93, 1.83, 44.48], [6.0, 7.16, 44.79], [4.31, 6.53, 43.94], [1.07, 5.76, 43.87], [3.16, 3.76, 44.6], [1.45, 1.99, 43.18], [4.21, 1.77, 42.98], [0.27, 8.27, 43.2], [2.94, 5.28, 42.55], [5.97, 0.23, 42.42], [1.32, 4.36, 41.05], [4.59, 4.42, 41.01], [2.98, 7.18, 41.02], [4.33, 9.56, 41.05], [1.58, 9.62, 41.01], [5.98, 1.98, 41.02], [2.96, 8.78, 39.86], [5.96, 3.58, 39.86], [4.6, 2.8, 38.67], [1.33, 2.75, 38.7], [2.94, 10.39, 38.69], [1.59, 8.0, 38.67], [4.33, 7.95, 38.7], [5.94, 5.19, 38.69], [2.96, 1.85, 37.26], [5.96, 7.05, 37.26], [1.32, 0.89, 35.85], [4.59, 0.95, 35.81], [2.98, 3.71, 35.82], [4.33, 6.1, 35.85], [1.58, 6.15, 35.81], [5.98, 8.91, 35.82], [2.96, 5.32, 34.66], [5.96, 0.12, 34.66], [4.6, 9.73, 33.47], [1.33, 9.68, 33.5], [2.94, 6.92, 33.49], [1.59, 4.53, 33.47], [4.33, 4.48, 33.5], [5.94, 1.72, 33.49], [2.78, 8.75, 32.08], [0.09, 3.52, 32.08], [0.75, 7.69, 31.76], [4.72, 8.5, 29.74], [1.87, 0.26, 30.92], [4.49, 1.21, 31.18], [2.24, 2.89, 31.52], [4.45, 6.19, 31.25], [2.96, 1.7, 30.07], [5.86, 6.94, 30.15], [5.08, 6.24, 28.45], [0.83, 5.21, 30.2], [4.16, 3.01, 29.18], [1.41, 2.38, 29.02], [3.3, 0.36, 28.63], [1.37, 7.78, 29.17], [0.15, 0.1, 27.85]], "relaxed_positions_A": [[3.0, 5.2, 7.38], [4.67, 2.22, 7.97], [1.75, 2.94, 7.98], [5.59, 5.25, 7.96], [3.0, 1.73, 8.59], [3.01, 5.19, 9.81], [6.0, 3.48, 10.03], [3.01, 1.7, 10.44], [3.0, 5.2, 11.66], [1.5, 4.33, 12.28], [4.51, 4.33, 12.28], [0.0, 1.74, 12.28], [3.0, 1.73, 12.97], [6.01, 3.47, 14.37], [1.51, 0.87, 15.06], [4.5, 0.87, 15.06], [3.0, 3.46, 15.06], [3.0, 5.2, 15.69], [6.01, 3.47, 16.93], [3.0, 1.73, 17.23], [0.0, 0.0, 17.53], [0.0, 3.47, 18.77], [4.5, 2.6, 19.39], [1.51, 2.6, 19.39], [3.0, 0.01, 19.39], [0.0, 0.0, 20.09], [3.0, 1.73, 21.48], [1.51, 4.34, 22.18], [4.5, 4.34, 22.18], [0.0, 1.73, 22.18], [6.0, 3.47, 22.81], [3.21, 1.74, 24.12], [5.96, 10.38, 24.2], [0.12, 3.58, 24.64], [3.12, 1.61, 25.95], [1.66, 0.48, 26.38], [4.9, 1.16, 26.49], [2.79, 3.29, 26.49], [5.98, 3.92, 27.3], [6.0, 10.4, 7.38], [1.67, 7.42, 7.97], [4.75, 8.14, 7.98], [2.59, 0.05, 7.96], [6.01, 6.93, 8.59], [0.01, 10.39, 9.81], [3.0, 8.68, 10.03], [0.01, 6.9, 10.44], [0.0, 0.0, 11.66], [4.5, 9.53, 12.28], [1.51, 9.53, 12.28], [3.0, 6.94, 12.28], [0.0, 6.94, 12.97], [3.0, 8.67, 14.37], [4.51, 6.07, 15.06], [1.5, 6.07, 15.06], [0.0, 8.66, 15.06], [0.0, 10.4, 15.69], [3.0, 8.67, 16.93], [0.0, 6.94, 17.23], [3.0, 5.2, 17.53], [3.0, 8.67, 18.77], [1.5, 7.8, 19.39], [4.51, 7.8, 19.39], [0.0, 5.21, 19.39], [3.0, 5.2, 20.09], [6.01, 6.94, 21.48], [4.51, 9.54, 22.18], [1.5, 9.54, 22.18], [3.0, 6.93, 22.18], [3.0, 8.66, 22.85], [0.51, 7.47, 23.96], [2.86, 4.98, 24.36], [3.26, 8.77, 24.68], [0.09, 7.12, 25.7], [4.6, 6.09, 25.87], [1.48, 6.18, 26.43], [5.81, 8.76, 26.61], [3.18, 8.12, 27.34], [3.03, 9.58, 46.32], [1.64, 7.99, 45.54], [4.89, 8.72, 45.52], [2.73, 10.14, 44.27], [4.29, 1.14, 45.71], [1.69, 1.43, 45.93], [5.66, 6.14, 46.34], [2.91, 1.82, 44.44], [5.98, 7.15, 44.76], [4.29, 6.53, 43.91], [1.06, 5.75, 43.84], [3.14, 3.75, 44.56], [1.43, 1.98, 43.14], [4.19, 1.77, 42.94], [0.25, 8.26, 43.16], [2.92, 5.28, 42.51], [5.95, 0.22, 42.38], [1.3, 4.36, 41.01], [4.57, 4.41, 40.98], [2.96, 7.17, 40.98], [4.31, 9.56, 41.01], [1.56, 9.61, 40.98], [5.96, 1.97, 40.98], [2.94, 8.78, 39.82], [5.94, 3.58, 39.82], [4.58, 2.79, 38.63], [1.31, 2.74, 38.66], [2.92, 10.38, 38.65], [1.57, 7.99, 38.63], [4.31, 7.94, 38.66], [5.93, 5.18, 38.65], [2.94, 1.84, 37.22], [5.94, 7.04, 37.22], [1.3, 0.89, 35.81], [4.57, 0.94, 35.78], [2.96, 3.71, 35.78], [4.31, 6.09, 35.81], [1.56, 6.15, 35.78], [5.96, 8.91, 35.78], [2.94, 5.31, 34.62], [5.94, 0.11, 34.62], [4.58, 9.73, 33.44], [1.31, 9.68, 33.46], [2.92, 6.91, 33.46], [1.57, 4.52, 33.44], [4.31, 4.48, 33.46], [5.93, 1.71, 33.46], [2.76, 8.74, 32.06], [0.08, 3.5, 32.05], [0.72, 7.72, 31.76], [4.7, 8.51, 29.7], [1.91, 0.26, 30.91], [4.5, 1.26, 31.15], [2.22, 2.88, 31.51], [4.42, 6.24, 31.22], [2.97, 1.73, 30.06], [5.85, 6.96, 30.15], [5.12, 6.25, 28.44], [0.81, 5.23, 30.27], [4.15, 3.06, 29.21], [1.4, 2.4, 29.03], [3.3, 0.41, 28.6], [1.39, 7.78, 29.2], [0.15, 0.1, 27.85]], "largest_force_eV_per_A": 0.075}, "notes_on_the_results": {"warnings": ["SnF₃'s bare levels, and so the dipole, are those of its partly filled plane, and may be far from a real surface's. So may the line-up, where the crystals hardly bond.", "The joined cell has rearranged, moving an atom of F in SnF₃ by 2.3 Å, and another search could end elsewhere.", "Alone, the slab of SnF₃ has rearranged, moving an atom of F by 2.3 Å. Its bare levels are that slab's, and the work is measured against it.", "In the joined cell, through much of the slab of SnF₃, some distances between neighbours have changed by about 0.9 Å beyond any strain, so it may no longer have the structure that is named."]}, "run_times": ["structure search with the learned potential PET-MAD and D3 (142 atoms): 443 s on 16 vCPUs (Intel Xeon).", "r²SCAN+rVV10 potentials and edges of a bulk crystal in our DFT code, 2 runs (8 to 13 atoms): 5 to 6 s each on 16 vCPUs (AMD EPYC).", "HSE06 band edges of a bulk crystal in our DFT code, 2 runs (8 to 13 atoms): 7 to 11 s each on 16 vCPUs (AMD EPYC).", "r²SCAN+rVV10 relaxation of a slab in our DFT code, 3 runs (64 to 142 atoms): 86 to 302 s each on 16 vCPUs (AMD EPYC, Intel Xeon).", "r²SCAN+rVV10 single point of a slab in our DFT code, 3 runs (64 to 142 atoms): 26 to 140 s each on 16 vCPUs (AMD EPYC, Intel Xeon)."]}